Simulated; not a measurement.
{"property": "nucleation of a metal on a surface: a small cluster, flat against heaped", "metal": "Pd", "atoms": 5, "substrate": "bare α-Al₂O₃(0001)", "series": ["Pd clusters on bare α-Al₂O₃(0001), by the number of atoms", "Clusters of 5 atoms on bare α-Al₂O₃(0001), by the metal", "Clusters of 5 Pd atoms, by the substrate"], "slab": "The slab was cut from the bulk crystal, with 4 Al–O₃–Al layers, of which the lowest is held. Its back is bare and relaxed. Its cell has 140 atoms.", "method": "Plane-wave PAW DFT, with a dipole correction, a 2×2 k-mesh and 0.03 eV of Gaussian smearing, from which the energies are extrapolated to none. r²SCAN+rVV10 (cutoff 570 eV) chose the structures. PBEsol (510 eV) and rev-vdW-DF2 (510 eV) relaxed those again wherever they give a value, with no wider search. All are on r²SCAN+rVV10's lattice. In the DFT code each final energy had a search for lower electronic states with collinear spins, which doesn't try every magnetic order. There is no spin–orbit, zero-point or thermal term, and no vibrations were calculated. The free atom is in each method's lowest state, which needn't be the real atom's.", "search": "The learned potentials PET-MAD-S v1.6.0 and PET-OMat-S v1.0.0 (with D3) and a third one relaxed 470 random, grown and altered starts, and any that split or came within 4.3 Å of its periodic image was dropped. r²SCAN+rVV10 at 450 eV on a 1×1 k-mesh shifted off Γ began to relax 23 of their low structures, and went on with 8, of which 3 had the full settings. A potential also chose some of the relaxations' steps, but every structure here ends on DFT's own forces (at most 0.06 eV/Å, or 0.08 in the other relaxed methods).", "definitions": "A cluster is heaped if an atom sits on top of others, or stands over 1.2 Å above one and clearly further from the slab, so an upright one counts. Any other is called flat, and can be tilted, puckered or even three-dimensional. Either may be a saddle. One under which a bond of the slab has parted counts apart, as reacted. Reactions, alloying and defects weren't searched for. But for their difference, the energies are of the lower of flat and heaped, and a positive binding is a gain.", "known_errors": "This method missed our own marks against measurements. In r²SCAN+rVV10, dimers' binding on metals had a median error of 47% (0.09 eV; always guessing the measured median gives 34%), too strong in 6 of 14, with the right sign in 10 of 11 changes over 0.1 eV. Lone atoms' binding, nearly all on metals, had a median error of 26% (0.53 eV; always guessing the measured median gives 15%), too strong in 21 of 26, with the right sign in 48 of 62 changes over 0.1 eV. Whether the flat cluster of six is the lower gave the observed wetting in 50 of 59 pairs, and wrongly said 'wets' in 9 and 'does not wet' in 0, while guessing that metals alone are wetted gets 50. No nitride, silica or passivated face was among these. A search of twice the effort from another seed, on 25 random pairs of this sort, ended over 0.1 eV lower for 8 of 129 structures and as much higher for 1 (by at most 1.2 eV, or 11% of that one's binding against free atoms). It found 6 forms that the first hadn't, and missed 3. With a denser mesh (and a metal one layer thicker) or a wider sheet, the binding per atom of 12 clusters of four against free atoms moved by at most 0.09 eV (2%). Heaped less flat moved by at most 0.11 eV (10% of its mean size), but for one case whose new search missed the lowest heap, by 2.0 eV.", "doubts": ["Bulk Pd is magnetic in r²SCAN+rVV10, which the real metal isn't."], "note": "Its flat form's atoms differ in height by 1.3 Å, so that form isn't a level layer.", "energies_eV": {"heaped less flat, for the whole cluster (positive if flat is lower)": {"r²SCAN+rVV10": -0.03, "PBEsol": -0.1, "rev-vdW-DF2": -0.16}, "binding per atom, against lone adatoms": {"r²SCAN+rVV10": 1.02, "PBEsol": 1.1, "rev-vdW-DF2": 0.94}, "binding of the last atom, against a lone adatom": {"r²SCAN+rVV10": 1.27, "PBEsol": 1.21, "rev-vdW-DF2": 1.03}, "energy per atom over the bulk metal": {"r²SCAN+rVV10": 1.58, "PBEsol": 1.64, "rev-vdW-DF2": 1.48}, "binding per atom, against free atoms": {"r²SCAN+rVV10": 2.86, "PBEsol": 2.81, "rev-vdW-DF2": 2.55}, "binding against two clusters, of 3 and 2 atoms": {"r²SCAN+rVV10": 2.31, "PBEsol": 2.47, "rev-vdW-DF2": 2.18}}, "agreement_on_the_sign": {"heaped less flat, for the whole cluster (positive if flat is lower)": "too close to tell, as a value is within 0.05 eV of zero", "binding per atom, against lone adatoms": "all 3 methods agree"}, "structures_in_r²SCAN+rVV10": {"surface_cell_ang": [[12.58, 0.0], [-6.29, 10.89]], "flat": {"shape": "three-dimensional", "raised_atoms": 0, "distances_between_neighbours_ang": [2.51, 2.54, 2.57, 2.58, 2.59, 2.67, 2.82], "each_atom's_nearest_in_the_slab_ang": ["O 2.56, Al 2.91, O 2.92", "O 2.17, O 2.29", "O 2.25, O 2.39, O 2.43", "Al 2.44", "Al 2.45"], "heights_over_the_clean_slab's_highest_atom_but_H_ang": [2.11, 1.58, 1.61, 2.87, 2.88], "largest_move_of_a_slab_atom_but_H_ang": 0.61, "bader_charge_e": -0.29, "atoms'_Hirshfeld_moments_muB": [0.4, 0.8, 0.2, 0.1, 0.3], "moment_of_the_cell_muB": 2.0, "highest_filled_and_lowest_empty_level_on_the_mesh_from_the_vacuum_eV": [-4.55, -3.9], "binding_within_the_cluster_lifted_off_and_frozen_eV": 8.96, "binding_of_that_frozen_cluster_to_the_slab_eV": 5.29, "distance_to_its_periodic_image_ang": 8.3, "atoms_from_its_middle_ang": ["Pd 1.19 -0.25 -0.10", "Pd 0.13 -2.53 -0.63", "Pd -1.03 1.42 -0.60", "Pd 1.02 2.16 0.66", "Pd -1.31 -0.81 0.67"], "nearest_slab_atoms_ang": ["O -0.44 -1.54 -2.47", "O -2.19 0.65 -2.36", "O 1.24 -3.54 -2.36", "O -1.27 3.07 -2.30", "O 0.41 1.16 -2.54", "Al 1.62 2.15 -1.71", "Al -1.94 -0.97 -1.70", "O 2.23 -0.88 -2.36", "O -1.30 -3.97 -2.34", "Al -1.02 1.61 -3.61", "Al -0.18 -3.05 -3.59", "Al 0.75 -0.41 -3.26", "Al 2.59 -2.52 -2.81", "Al -2.85 3.70 -2.18"]}, "heaped": {"shape": "three-dimensional", "raised_atoms": 1, "distances_between_neighbours_ang": [2.55, 2.57, 2.6, 2.62, 2.65, 2.7, 2.71, 2.74, 2.96], "each_atom's_nearest_in_the_slab_ang": ["O 2.17", "O 2.17, O 2.47", "Al 2.43", "O 2.27, Al 2.48", "Al 4.30"], "heights_over_the_clean_slab's_highest_atom_but_H_ang": [1.9, 1.7, 2.86, 2.04, 3.95], "largest_move_of_a_slab_atom_but_H_ang": 0.44, "bader_charge_e": -0.29, "atoms'_Hirshfeld_moments_muB": [0.4, 0.7, 0.1, 0.4, 0.3], "moment_of_the_cell_muB": 2.0, "highest_filled_and_lowest_empty_level_on_the_mesh_from_the_vacuum_eV": [-4.54, -3.95], "binding_within_the_cluster_lifted_off_and_frozen_eV": 9.93, "binding_of_that_frozen_cluster_to_the_slab_eV": 4.34, "distance_to_its_periodic_image_ang": 8.5, "atoms_from_its_middle_ang": ["Pd -1.21 -0.87 -0.59", "Pd 1.34 0.62 -0.79", "Pd 1.17 -1.73 0.37", "Pd -1.16 1.68 -0.45", "Pd -0.13 0.30 1.46"], "nearest_slab_atoms_ang": ["O -1.84 -0.86 -2.67", "O 0.82 -0.23 -2.72", "O -1.10 1.77 -2.72", "Al 1.06 -1.87 -2.05", "O 1.73 2.21 -2.63", "Al 0.18 2.82 -2.19", "O 3.35 0.21 -2.62", "Al -3.41 -0.28 -2.26", "O -0.20 -2.88 -2.67", "Al 1.98 0.74 -3.87", "Al -0.71 0.23 -3.59", "O -3.67 1.35 -2.63", "O -2.73 3.77 -2.62"]}}, "lone_adatom": {"binding_against_the_free_atom_eV": {"r²SCAN+rVV10": 1.84, "PBEsol": 1.7, "rev-vdW-DF2": 1.61}, "in_r²SCAN+rVV10": {"each_atom's_nearest_in_the_slab_ang": ["O 2.12, Al 2.38"], "heights_over_the_clean_slab's_highest_atom_but_H_ang": [1.91], "largest_move_of_a_slab_atom_but_H_ang": 0.33, "bader_charge_e": -0.1, "atoms'_Hirshfeld_moments_muB": [0.0], "moment_of_the_cell_muB": 0.0, "highest_filled_and_lowest_empty_level_on_the_mesh_from_the_vacuum_eV": [-4.72, -2.92]}}, "free_atom's_unpaired_electrons": {"r²SCAN+rVV10": 0.0, "PBEsol": 0.0, "rev-vdW-DF2": 0.0, "HSE06+D3(BJ)": 0.0}, "bulk_metal_cohesive_energy_eV": {"r²SCAN+rVV10": 4.44, "PBEsol": 4.44, "rev-vdW-DF2": 4.02}, "clean_slab_in_r²SCAN+rVV10": {"band_edges_from_the_vacuum_on_a_3x3_mesh_through_Gamma_eV": [-6.64, -1.28]}, "other_runs": "Those of the lone adatom, the clean slab and the other references are in this pair's record of two atoms, and each smaller cluster's in its own.", "run_times": ["relaxations with a learned potential, and not DFT, 5 runs (145 atoms): 2 to 30 s each on one shared H100.", "search for a cluster's structures on the learned potential PET-MAD-S v1.6.0 (145 atoms): 937 s on 8 vCPUs (AMD EPYC).", "search for a cluster's structures on the learned potential PET-OMat-S v1.0.0 (145 atoms): 852 s on 8 vCPUs (AMD EPYC).", "r²SCAN+rVV10 points of a first look at a cluster, in the DFT code, 12 runs (145 atoms): 115 to 281 s each on 8 vCPUs (AMD EPYC, AMD EPYC 9755, Intel Xeon).", "r²SCAN+rVV10 points of a first look at a cluster (first steps chosen on PET-MAD-S v1.6.0, corrected to them), in the DFT code, 7 runs (145 atoms): 145 to 465 s each on 8 vCPUs (AMD EPYC, AMD EPYC 9755, Intel Xeon).", "r²SCAN+rVV10 points of a first look at a cluster (first steps chosen on PET-OMat-S v1.0.0, corrected to them), in the DFT code, 4 runs (145 atoms): 111 to 483 s each on 8 vCPUs (AMD EPYC, Intel Xeon).", "r²SCAN+rVV10 points that relax a cluster, in the DFT code, 5 runs (145 atoms): 117 to 441 s each on 8 vCPUs (AMD EPYC, AMD EPYC 9755, Intel Xeon).", "r²SCAN+rVV10 points that relax a cluster (first steps chosen on PET-OMat-S v1.0.0, corrected to them), in the DFT code, 3 runs (145 atoms): 206 to 470 s each on 8 vCPUs (AMD EPYC 9755).", "r²SCAN+rVV10 points that relax a cluster, with the search for lower states, in the DFT code, 2 runs (145 atoms): 502 to 998 s each on 16 vCPUs (AMD EPYC, Intel Xeon).", "r²SCAN+rVV10 points that relax a cluster, with the search for lower states (first steps chosen on PET-OMat-S v1.0.0, corrected to them), in the DFT code (145 atoms): 716 s on 16 vCPUs (AMD EPYC).", "PBEsol points that relax a cluster, with the search for lower states, in the DFT code (145 atoms): 415 s on 16 vCPUs (AMD EPYC).", "rev-vdW-DF2 points that relax a cluster, with the search for lower states, in the DFT code (145 atoms): 704 s on 16 vCPUs (Intel Xeon).", "r²SCAN+rVV10 single points of a cluster lifted off its slab, with the search for lower states, in the DFT code, 2 runs (5 atoms): 177 to 330 s each on 8 vCPUs (AMD EPYC 9755).", "PBEsol points that relax a cluster, with the search for lower states (first steps chosen on PET-OMat-S v1.0.0, corrected to them), in the DFT code (145 atoms): 1,125 s on 16 vCPUs (Intel Xeon).", "rev-vdW-DF2 points that relax a cluster, with the search for lower states (first steps chosen on PET-OMat-S v1.0.0, corrected to them), in the DFT code (145 atoms): 882 s on 16 vCPUs (Intel Xeon)."]}